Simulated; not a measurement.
{"formula": "Sr7Al4Ge9", "space_group": "Fmm2", "property": "Bader charges", "method": {"name": "r²SCAN, with Bader's analysis of the density", "program": "our DFT code", "known_error": "In our tests on over 100 crystals, our DFT code's and VASP's mean charges of an element differed by 0.01 e in the median, and by about 0.3 e at most, in perchlorates, where our DFT code's match a calculation with all the electrons."}, "notes": ["Sites are numbered by element in the order of the structure's list, and are given only where an element's atoms differ by 0.05 e or more.", "A Bader charge is not an oxidation state: in a salt it's usually smaller, and in an alloy it also counts how the atoms share the space.", "Our own script averages the atoms' charges, and gives any maximum of the density on a bond between two like atoms of a non-metal or metalloid to those atoms.", "Electrons between the atoms, as in an electride, count as an atom's unless the density has a maximum there."], "values": {"mean_charges_e": {"Sr": 1.36, "Al": 1.25, "Ge": -1.61}, "charges_of_unlike_sites_e": {"Ge1": -1.21, "Ge2": -1.61, "Ge3": -1.91, "Ge4": -1.37, "Ge5": -1.76}, "mean_basin_volumes_Å3": {"Sr": 20.9, "Al": 14.3, "Ge": 35.4}}, "structure": {"cell": {"a": 9.799, "b": 25.198, "c": 8.459}, "sites": [["Sr", "4a", 0, 0, 0], ["Sr", "8b", 0.25, 0.25, 0.0762], ["Sr", "16e", 0.2212, 0.1029, 0.3329], ["Al", "8c", 0, 0.0608, 0.6327], ["Al", "8c", 0, 0.1994, 0.8331], ["Ge", "4a", 0, 0, 0.385], ["Ge", "8c", 0, 0.14, 0.062], ["Ge", "8c", 0, 0.1561, 0.5788], ["Ge", "8c", 0, 0.2029, 0.3139], ["Ge", "8d", 0.2013, 0, 0.6103]], "relaxed_in": "r²SCAN", "starting_structure": "a guess, made by putting other elements into another crystal's structure, and relaxing or resizing it with learned potentials"}, "ground_state": {"method": "r²SCAN", "program": "our DFT code", "energy_above_hull_meV_per_atom": 38, "magnetic_order": "none"}, "run_times": {"this_property": ["Our DFT code, r²SCAN single point with Bader charges (20 atoms, 189 k-points): 31 s on 16 vCPUs (Intel Xeon)."]}}